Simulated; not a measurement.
{"formula": "BaNi5Sb2", "space_group": "Immm", "property": "Bader charges", "method": {"name": "r²SCAN, with Bader's analysis of the density", "program": "our DFT code", "known_error": "In our tests on over 100 crystals, our DFT code's and VASP's mean charges of an element differed by 0.01 e in the median, and by about 0.3 e at most, in perchlorates, where our DFT code's match a calculation with all the electrons."}, "notes": ["A Bader charge is not an oxidation state: in a salt it's usually smaller, and in an alloy it also counts how the atoms share the space.", "Our own script averages the atoms' charges, and gives any maximum of the density on a bond between two like atoms of a non-metal or metalloid to those atoms.", "Electrons between the atoms, as in an electride, count as an atom's unless the density has a maximum there.", "The values leave out spin–orbit coupling."], "structure": {"cell": {"a": 4.063, "b": 6.686, "c": 10.237}, "sites": [["Ba", "2a", 0, 0, 0], ["Ni", "2d", 0.5, 0, 0.5], ["Ni", "8l", 0, 0.1751, 0.3759], ["Sb", "4j", 0.5, 0, 0.2611]], "relaxed_in": "r²SCAN", "starting_structure": "a guess, made by putting other elements into a known structure and scaling its cell"}, "values": {"mean_charges_e": {"Ba": 1.17, "Ni": -0.18, "Sb": -0.13}, "mean_basin_volumes_Å3": {"Ba": 23.3, "Ni": 14.1, "Sb": 22.5}}, "ground_state": {"method": "r²SCAN", "program": "our DFT code", "energy_above_hull_meV_per_atom": 237, "magnetic_order": "none"}, "run_times": {"this_property": ["Our DFT code, r²SCAN single point with Bader charges (8 atoms, 640 k-points): 34 s on 4 vCPUs (AMD EPYC)."]}}